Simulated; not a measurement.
{"formula": "Mg2Rh4AlSn", "space_group": "P4/mmm", "property": "orbital make-up of the electronic states", "method": {"name": "r²SCAN, with Löwdin's projections of the states", "program": "our DFT code", "known_error": "In our tests on 61 crystals, our DFT code and VASP agreed within 0.05 eV on a centre and 1 point on a share nine times in ten, but another choice of orbitals often changes a share by 10 to 60% of itself, and typically moves a centre by 0.1 eV, or by 0.3 for an early metal's d and 0.7 for a metal's p."}, "notes": ["Our DFT code projects the states on free atoms' orbitals, made orthogonal by Löwdin's method, and our own script averages over energy, so counts and shares are approximate.", "A shell's centre is the mean energy of the middle 80% of its filled states, over all its element's atoms, and its marks are the means around their 10% and 90% points. Its count includes its share of the bonds, so a formally empty shell has one too.", "Energies are from the Fermi level, and states are counted down to −12 eV, or −17 for Al 3p, Sn 5s and Sn 5p. A shell may have gaps between its marks, so its centre is a mean and needn't be a level. Weight in a distant band can pull a mark far out, and the centre too.", "Densities of states are of both spins, and are converged to about 5%, except beside narrow peaks and in dips. Those at the Fermi level are averaged over about 0.1 eV, so beside a steep edge they take in its tail.", "The rest of the states lies in shells that aren't named, such as most elements' outer s, or in no orbital, as between the atoms. Most metals' empty p shells aren't projected on, so their neighbours' counts and shares take in part of that weight.", "These states are calculated without spin–orbit coupling, which would split Sn 5p."], "structure": {"cell": {"a": 4.354, "c": 6.176}, "sites": [["Mg", "1a", 0, 0, 0], ["Mg", "1d", 0.5, 0.5, 0.5], ["Rh", "4i", 0, 0.5, 0.2585], ["Al", "1b", 0, 0, 0.5], ["Sn", "1c", 0.5, 0.5, 0]], "relaxed_in": "r²SCAN", "starting_structure": "a guess, made by putting other elements into a known structure and scaling its cell"}, "values": {"filled_shells": {"Rh 4d": {"electrons_per_atom": 8.7, "centre_eV": -2.55, "lower_mark_eV": -4.5, "upper_mark_eV": -1.2}, "Al 3p": {"electrons_per_atom": 2.3, "centre_eV": -3.57, "lower_mark_eV": -5.7, "upper_mark_eV": -1.1}, "Sn 5s": {"electrons_per_atom": 1.3, "centre_eV": -8.66, "lower_mark_eV": -9.8, "upper_mark_eV": -3.9}, "Sn 5p": {"electrons_per_atom": 2.9, "centre_eV": -4.2, "lower_mark_eV": -5.9, "upper_mark_eV": -1.4}}, "states_at_the_fermi_level_per_eV_per_atom": 0.19, "mean_states_per_eV_per_atom_in_ranges_from_the_fermi_level": {"−1.5 to 0 eV": 0.66, "−0.3 to 0 eV": 0.23, "0 to 0.3 eV": 0.14, "0 to 1.5 eV": 0.35}, "shares_at_the_fermi_level_percent": {"Rh 4d": 67, "Sn 5p": 9, "Al 3p": 8, "Sn 5s": 2, "the rest": 15}, "states_at_the_fermi_level_per_eV_per_atom_of_its_element": {"Rh 4d": 0.26, "Al 3p": 0.12, "Sn 5s": 0.025, "Sn 5p": 0.14}}, "ground_state": {"method": "r²SCAN", "program": "our DFT code", "energy_above_hull_meV_per_atom": 4, "magnetic_order": "none"}, "notes_on_the_results": {"notes": ["Within 1.5 eV of the Fermi level the density of states, per eV and atom and averaged over about 0.1 eV, is highest (1.75) at the lower end of that range. Within 1.5 eV of the Fermi level it is lowest (0.14) at +0.15 eV."]}, "run_times": {"this_property": ["Our DFT code, r²SCAN single point with density of states (8 atoms, 384 k-points, 2,475-point k-mesh for the density of states): 34 s on 4 vCPUs (AMD EPYC)."]}}